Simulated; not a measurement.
{"title": "Ordered monolayers of R–COOH (R = 11-hydroxyundecyl) on bare Au(111)", "method": "Plane-wave PAW DFT in VASP 6.6.1, at 0 K with no vibrations. rev-vdW-DF2 relaxed the structures, and r²SCAN+rVV10, optB88-vdW and BEEF-vdW are single points on those. The three vdW-DFs use VASP's recommended PAW datasets at 500 eV, and r²SCAN+rVV10 harder ones at 600 eV. The single points have real-space projectors, a dipole correction and on a metal a finer mesh of k-points than the relaxations. Smearing is Gaussian, of 0.15 eV on a metal and otherwise 0.03, and energies are extrapolated to none. At each density, rigid molecules with extended chains were packed from random starts, the learned potential PET-MAD-S with D3 relaxed and varied the best of those, and DFT relaxed the lowest few. The free molecule is the lowest of up to four conformers, with its chain extended.", "known_errors": "This kind of calculation missed our marks against measured monolayers, each of which was compared at its measured density, or else at the one with the lowest energy per molecule. For 33 layers the change of work function was off by 0.5 to 0.6 eV (69 to 87%, by the functional), mostly too negative, which is about as poor as guessing one value. Only 8 of those were measured from a clean face, and there rev-vdW-DF2 was off by 0.4 eV (56%). The tilts of 22 were off by 23° (109%), mostly too large. The thicknesses of 13 were off by 18%, and the densities of 18 by 19%, both mostly too small. The energies are unchecked. A second, harder search of 55 random layers found a packing over 0.1 eV lower for 3 of them, by up to 0.3 eV (16%). It moved their changes of work function, which depend strongly on the packing, by about 0.14 eV (12%) on average, and by up to 1.6 eV. Finer k-points moved 16 layers' energies by at most 0.02 eV (0.3% on average). The layer is a perfect crystal with at most three molecules in its cell, on a flat face. So small a cell can space the heads unevenly, which overstates a layer's crowding. A real layer has disordered chains, domains and pinholes, and may rebuild the face, as thiolates do on Cu, Ag and Au by binding adatoms. The search started from the stated form of the head, with acidic protons free to move, so another form may be lower. No barrier to forming the layer, or to its falling apart, was calculated. The energies leave out the entropy that a gas loses on binding, and any solvent, so they don't by themselves say which density forms. ", "face": {"name": "bare Au(111)", "made": "The slab was cut from the bulk crystal, with 4 atomic layers. The lowest 2 are held at the bulk's places. It keeps the lattice constants of r²SCAN+rVV10, and was relaxed again in each layer's own cell.", "caveat": "The slab lacks the real face's herringbone reconstruction."}, "molecule": {"formula": "C₁₂H₂₄O₃", "smiles": "OC(=O)CCCCCCCCCCCO", "R": "11-hydroxyundecyl"}, "equation": "R–COOH → RCOO* + ½ H₂", "notation": "* marks what is on the face, and a negative energy is downhill from the clean face and the gas. A tilt is from the face's normal, and the thickness runs from the clean face's highest atom to each molecule's highest, both other than H, and is averaged over the cell's molecules. The change of work function is that of the vacuum level over the face, against that under the slab.", "layers": [{"molecules_per_nm²": 5.49, "area_per_molecule_Å²": 18.2, "molecules_in_the_cell": 2, "k_points": "6×9", "energy_of_the_equation_per_molecule_eV": {"rev-vdW-DF2": -0.79, "r²SCAN+rVV10": -0.94, "optB88-vdW": -1.27, "BEEF-vdW": -0.01}, "energy_per_area_in_rev-vdW-DF2_eV_per_nm²": -4.3, "change_of_work_function_eV": {"rev-vdW-DF2": -1.12, "r²SCAN+rVV10": -0.96, "optB88-vdW": -1.05, "BEEF-vdW": -0.82}, "work_function_of_the_clean_slab_eV": {"rev-vdW-DF2": 5.47, "r²SCAN+rVV10": 5.28, "optB88-vdW": 5.49, "BEEF-vdW": 5.37}, "tilt_of_each_tail_degrees": [29, 30], "thickness_Å": 15.8, "gauche_bonds_within_the_cell's_tails": 0, "each_molecule's_bonds_to_the_face_Å": ["O–Au 2.20, O–Au 2.21", "O–Au 2.24, O–Au 2.25"], "packings_relaxed_with_the_potential": 80, "DFT's_other_packings_above_it_eV_per_molecule": [0.01, 0.12]}, {"molecules_per_nm²": 4.58, "area_per_molecule_Å²": 21.8, "molecules_in_the_cell": 1, "k_points": "9×9", "energy_of_the_equation_per_molecule_eV": {"rev-vdW-DF2": -0.67, "r²SCAN+rVV10": -0.77, "optB88-vdW": -1.16, "BEEF-vdW": -0.24}, "energy_per_area_in_rev-vdW-DF2_eV_per_nm²": -3.1, "change_of_work_function_eV": {"rev-vdW-DF2": -0.53, "r²SCAN+rVV10": -0.39, "optB88-vdW": -0.46, "BEEF-vdW": -0.25}, "work_function_of_the_clean_slab_eV": {"rev-vdW-DF2": 5.44, "r²SCAN+rVV10": 5.25, "optB88-vdW": 5.46, "BEEF-vdW": 5.34}, "tilt_of_each_tail_degrees": [38], "thickness_Å": 14.6, "gauche_bonds_within_the_cell's_tails": 0, "each_molecule's_bonds_to_the_face_Å": ["O–Au 2.21, O–Au 2.27"], "packings_relaxed_with_the_potential": 63, "DFT's_other_packings_above_it_eV_per_molecule": [0.0, 0.02]}, {"molecules_per_nm²": 3.92, "area_per_molecule_Å²": 25.5, "molecules_in_the_cell": 2, "k_points": "6×6", "energy_of_the_equation_per_molecule_eV": {"rev-vdW-DF2": -0.73, "r²SCAN+rVV10": -0.86, "optB88-vdW": -1.18, "BEEF-vdW": -0.07}, "energy_per_area_in_rev-vdW-DF2_eV_per_nm²": -2.9, "change_of_work_function_eV": {"rev-vdW-DF2": -0.36, "r²SCAN+rVV10": -0.24, "optB88-vdW": -0.29, "BEEF-vdW": -0.13}, "work_function_of_the_clean_slab_eV": {"rev-vdW-DF2": 5.49, "r²SCAN+rVV10": 5.3, "optB88-vdW": 5.5, "BEEF-vdW": 5.39}, "tilt_of_each_tail_degrees": [50, 50], "thickness_Å": 12.4, "gauche_bonds_within_the_cell's_tails": 0, "each_molecule's_bonds_to_the_face_Å": ["O–Au 2.18, O–Au 2.28", "O–Au 2.24, O–Au 2.28"], "packings_relaxed_with_the_potential": 80, "DFT's_other_packings_above_it_eV_per_molecule": [0.0]}], "between_the_densities": {"molecules_per_nm²_with_the_lowest_energy_per_molecule": {"rev-vdW-DF2": 5.49, "r²SCAN+rVV10": 5.49, "optB88-vdW": 5.49, "BEEF-vdW": 4.58}, "one_density_is_within_0.05_eV_of_the_lowest_in_every_method": false, "energy_of_each_added_molecule_eV": {"from 3.92 to 4.58 per nm²": {"rev-vdW-DF2": -0.4, "r²SCAN+rVV10": -0.2, "optB88-vdW": -1.0, "BEEF-vdW": -1.2}, "from 4.58 to 5.49 per nm²": {"rev-vdW-DF2": -1.3, "r²SCAN+rVV10": -1.8, "optB88-vdW": -1.9, "BEEF-vdW": 1.1}}, "note": "An added molecule's energy is a small difference between two layers, which magnifies their errors several times."}, "structure_of_one_layer": {"molecules_per_nm²": 4.58, "cell_Å": [[-0.0, 5.022, 0.0], [-4.349, -2.511, 0.0], [0.0, 0.0, 42.0]], "atoms_Å": ["Au -2.90 1.67 1.00 held", "Au -1.45 0.84 3.37 held", "Au -0.01 0.01 5.74", "Au -2.88 1.68 8.07", "Au -1.45 -0.84 1.00 held", "Au 0.00 3.35 3.37 held", "Au -2.91 -0.02 5.77", "Au -1.41 -0.84 8.13", "Au 0.00 1.67 1.00 held", "Au -2.90 -1.67 3.37 held", "Au -1.43 2.53 5.77", "Au 0.04 1.66 8.18", "O -5.77 -3.05 10.32", "C -5.33 -2.00 10.91", "O -4.66 -1.05 10.41", "C -5.69 -1.93 12.39", "C -5.95 -0.52 12.92", "C -6.55 -0.60 14.33", "C -6.88 0.75 14.96", "C -7.53 0.62 16.34", "C -7.87 1.97 16.98", "C -8.56 1.83 18.34", "C -8.90 3.17 18.99", "C -9.58 3.04 20.35", "C -9.96 4.38 20.96", "C -10.68 4.24 22.30", "O -11.19 5.49 22.80", "H -6.57 -2.57 12.53", "H -4.86 -2.41 12.95", "H -6.64 0.01 12.24", "H -5.01 0.06 12.92", "H -5.85 -1.15 15.00", "H -7.47 -1.21 14.30", "H -7.55 1.32 14.29", "H -5.95 1.36 15.05", "H -6.87 0.05 17.01", "H -8.46 0.02 16.24", "H -8.53 2.55 16.30", "H -6.95 2.56 17.10", "H -7.91 1.24 19.02", "H -9.49 1.23 18.23", "H -9.55 3.75 18.31", "H -7.98 3.77 19.10", "H -10.49 2.41 20.25", "H -8.91 2.50 21.05", "H -10.62 4.94 20.27", "H -9.05 5.00 21.10", "H -11.56 3.59 22.20", "H -10.00 3.78 23.05", "H -10.44 6.07 23.02"]}, "run_times": ["rev-vdW-DF2 relaxation of a molecule in VASP, with the learned potential PET-MAD-S choosing the steps, 3 runs (39 atoms): 444 to 536 s each on 32 vCPUs (AMD EPYC).", "single points of a molecule in VASP, in rev-vdW-DF2, optB88-vdW, BEEF-vdW (39 atoms): 585 s on 32 vCPUs (AMD EPYC).", "single points of a molecule in VASP, in r²SCAN+rVV10 (39 atoms): 527 s on 32 vCPUs (AMD EPYC).", "rev-vdW-DF2 relaxation of a molecule in VASP, with the learned potential PET-MAD-S choosing the steps (2 atoms): 160 s on 8 vCPUs (AMD EPYC).", "single points of a molecule in VASP, in rev-vdW-DF2, optB88-vdW, BEEF-vdW (2 atoms): 206 s on 8 vCPUs (AMD EPYC).", "single points of a molecule in VASP, in r²SCAN+rVV10 (2 atoms): 183 s on 8 vCPUs (AMD EPYC).", "search over packings with the learned potential PET-MAD-S and D3, 2 runs (96 to 104 atoms): 459 to 644 s each on 32 vCPUs (AMD EPYC).", "rev-vdW-DF2 relaxation in VASP, with the learned potential PET-MAD-S choosing the steps, 6 runs (96 to 104 atoms): 1,735 to 6,881 s each on 32 vCPUs (AMD EPYC, Intel Xeon).", "rev-vdW-DF2 relaxation in VASP, with the learned potential PET-MAD-S choosing the steps, 11 runs (12 to 50 atoms): 337 to 4,295 s each on 16 vCPUs (AMD EPYC, Intel Xeon).", "single points in VASP, in rev-vdW-DF2, optB88-vdW, BEEF-vdW, 2 runs (96 to 104 atoms): 1,709 to 2,002 s each on 32 vCPUs (AMD EPYC).", "single points in VASP, in r²SCAN+rVV10, 6 runs (12 to 104 atoms): 1,403 to 8,044 s each on 32 vCPUs (AMD EPYC, Intel Xeon).", "single points in VASP, in rev-vdW-DF2, with spin, 2 runs (96 to 104 atoms): 1,276 to 1,505 s each on 32 vCPUs (AMD EPYC).", "single points in VASP, in rev-vdW-DF2, optB88-vdW, BEEF-vdW, 4 runs (12 to 50 atoms): 998 to 1,977 s each on 16 vCPUs (AMD EPYC, Intel Xeon).", "search over packings with the learned potential PET-MAD-S and D3 (50 atoms): 156 s on 16 vCPUs (AMD EPYC).", "single points in VASP, in rev-vdW-DF2, with spin (50 atoms): 644 s on 16 vCPUs (AMD EPYC)."]}